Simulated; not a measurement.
{"reaction": "MoCp2 + Si(OH)(OSiH3)3 → MoH(OSi(OSiH3)3)Cp2", "site": "Si(OH)(OSiH3)3 stands for a lone silanol. The surface is silica.", "fragment": "MoCp2 is a fragment of the precursor MoH2Cp2, and the cost of making it is left out.", "what": "Oxidative addition. It breaks H–O, and makes Mo–H and Mo–O.", "abbreviations": {"Cp": "cyclopentadienyl, C5H5"}, "about": "In area-selective deposition, unwanted growth often starts at a few sites or flaws of the surface that should stay bare. This is one first reaction at such a site, of a precursor, a fragment of one, an inhibitor, a co-reactant or a by-product. The second reactant is a small molecule that stands for one site of a surface, and its other groups only cap the bonds that would go on into the solid. It's free in the gas, so it lacks the solid's stiffness, crowding and neighbouring sites, and a cap that bends round and binds can set a value or a trend. Each molecule is taken as a monomer, though some dimerise, as many of Al's do. The entropies and rates are those of two free molecules, so they don't give a chance of sticking to a surface. The reaction was listed by rule, so the same pair may react faster in another way, and its molecules may never have been made. A complex may be held by a cap, and needn't be the lowest. Formulas show which atoms were joined at the start, and no multiple bonds.", "method": {"program": "PySCF 2.15.1, in Gaussian basis sets with density fitting. Elements beyond Kr have scalar-relativistic core potentials, and lighter ones no relativity.", "search": "The learned potential OrbMol-v2 searched each molecule's shapes, conformers and spins. It sought the path from random guesses with the bonds half made, and by drawing the free molecules together, and followed each saddle down on both sides. Isomers of one complex are taken to interconvert freely.", "structures": "The lowest few forms of each molecule and the lowest path's saddles were relaxed in ωB97X-D3(BJ), in def2-TZVP with def2-SVP on C and H. So were that path's intermediates, and the reactants' complex and the deepest one where the potential binds them by over 34 kJ/mol, in one whole spin. That functional also gave the harmonic vibrations (by finite differences), the dipoles, the Mayer bond orders and the Hirshfeld charges, whose free atoms are spherical, spin-restricted Hartree–Fock ones.", "energies": "Single points on those structures in def2-TZVPD, with no counterpoise correction. ωB97M-V is the main method, and each molecule has the spin that is lowest in it. Open shells are unrestricted, and so is a singlet saddle, pair's complex or molecule with a partly filled d shell, where ωB97X-D3(BJ) finds that lower. Those states were tested for stability only in that functional, from which the others start. The d⁰ molecules of Cr, Ru and Os were tested too, unless a doubt says otherwise, but are taken as open shells only where all four functionals prefer that by 8 kJ/mol or more, since exact exchange favours it. Other singlet molecules are restricted and untested. r²SCAN has no exact exchange, and usually puts barriers too low. Spin–orbit coupling is left out, but for the levels of free O, OH and halogen atoms, which are from separate first-order PBE0 runs in our DFT code.", "thermal_terms": "Ideal gases at 1 bar, of rigid rotors with unscaled harmonic vibrations, each in one conformer. The entropy of modes under about 100 cm⁻¹ is damped by Grimme's formula. All the methods share these terms.", "rates": "Transition-state theory from the free reactants over each saddle, with Eckart's tunnelling. That is in series with their meeting, as hard spheres 5 Å across, and with the products' parting, by detailed balance with such a meeting (or for a single product, with its falling apart at kT/h). They're forward rates, in the limit of high pressure, with any complex in a steady state. An error of 10 kJ/mol changes one eightfold at 300 °C. The shared entropies' error can be tenfold too, and isn't in the spread."}, "known_errors": ["Against measurements on small molecules, ωB97M-V missed three of our five marks. Its reaction enthalpies are off by 7 kJ/mol on average (8%) in 27 cases with no transition metal, which passed, and by 20 (24%) in 14 with one, which missed. Its 16 rates of abstraction are off threefold on average, which passed. Its 12 other rates are off twentyfold, and their changes between like cases by 106%, which missed. The worst are its only two of transition metals: Ti(NMe2)4 with NH3 is ten million times too slow, for no known reason, and Fe(CO)4 with H2, which changes spin, 20,000 times too fast. Its 20 activation energies are off by 7 kJ/mol (42%), which missed. In that order CCSD(T), which lacks that Ti case, is off by 6%, 16%, elevenfold, eightfold and 21%. Four more cases have no calculated rate. Nearly all the rates are of silanes and germanes, and none is of Mo, W, Ru, Rh or Ir, nor of an exchange between centres, a silylation, an addition to an oxo or a transfer of O.", "In 47 random cases with a rate, most of them small, a separate search from other random starts gave one over ten times higher in 1 (2%), by 300,000 times, and over ten times lower in 2.", "DFT refines only the potential's lowest saddle for a stage, unless that fails. ", "No site's model was checked against a measurement on a surface. So a small difference between two sites may be chance."], "molecules": {"MoCp2": {"spin": "triplet", "other_spins_over_it_kJ_mol": {"singlet, as one determinant that mixes spins (⟨S²⟩ is 0.99 in ωB97M-V), so the pure spin's gap can be twice this": {"ωB97M-V": 22.6, "PW6B95-D3(BJ)": 20.4, "PBE0-D3(BJ)": 22.7, "r²SCAN-D4": 25.3}}, "charges_e": ["Mo +0.36"], "dipole_D": 0.05, "symmetry_number": 10}, "Si(OH)(OSiH3)3": {"spin": "singlet", "reacting_bonds": ["H–O 0.96 Å, order 0.93"], "dipole_D": 0.85, "symmetry_number": 1}, "MoH(OSi(OSiH3)3)Cp2": {"spin": "singlet", "reacting_bonds": ["Mo–H 1.66 Å, order 0.82", "Mo–O 2.07 Å, order 0.58"], "charges_e": ["Mo +0.51"], "dipole_D": 5.49, "symmetry_number": 1}}, "the_parted_bond_in_the_product": "H–O 2.46 Å, order 0.00", "reaction_enthalpy_at_298_K_kJ_mol": {"ωB97M-V": -123.3, "PW6B95-D3(BJ)": -138.2, "PBE0-D3(BJ)": -124.3, "r²SCAN-D4": -143.1, "range": "19.8 kJ/mol, 15% of their mean size", "signs": "agree"}, "of_which_zero_point_kJ_mol": 11.2, "reaction_entropy_at_298_K_J_mol_K": -242.6, "ωB97M-V_reaction_free_energy_at_1_bar_kJ_mol": {"100 °C": -33.2, "200 °C": -9.7, "300 °C": 13.7, "400 °C": 36.9}, "paths": [{"whole_spin": "singlet", "tries": 224, "path": "The lowest found. A lower one may exist.", "stages": [{"saddle_between": "the reactants' complex and the product, by descents on the potential, whose saddle is like this one", "imaginary_mode_cm-1": "1255i", "enthalpy_over_the_free_reactants_at_298_K_kJ_mol": {"ωB97M-V": 22.0, "PW6B95-D3(BJ)": 3.1, "PBE0-D3(BJ)": 14.4, "r²SCAN-D4": 3.2, "range": "18.9 kJ/mol, 177% of their mean size", "signs": "agree"}, "of_which_zero_point_kJ_mol": 0.9, "entropy_at_298_K_J_mol_K": -231.6, "parting": ["H–O 1.19 Å, order 0.43"], "forming": ["Mo–H 1.81 Å, order 0.43", "Mo–O 2.22 Å, order 0.26"], "charge_on_the_first_reactants_atoms_e": 0.18, "structure_Å": "Mo 0.00 0.00 0.00; C 0.30 1.67 -1.43; H -0.32 1.81 -2.32; C 0.08 2.28 -0.16; H -0.71 2.98 0.10; C 1.17 1.88 0.68; H 1.29 2.17 1.72; C 2.06 1.04 -0.03; H 3.00 0.64 0.33; C 1.51 0.91 -1.35; H 1.98 0.37 -2.17; C -1.11 -1.11 -1.59; H -1.51 -0.63 -2.48; C -1.82 -1.34 -0.37; H -2.86 -1.07 -0.16; C -0.94 -2.06 0.49; H -1.16 -2.31 1.53; C 0.30 -2.28 -0.14; H 1.14 -2.85 0.25; C 0.19 -1.68 -1.44; H 0.96 -1.72 -2.22; O -0.85 0.22 2.04; H -1.31 0.69 1.05; Si -0.23 0.74 3.44; O -0.28 2.36 3.59; Si -1.02 3.37 4.65; H -0.44 3.21 6.01; H -2.48 3.08 4.70; H -0.80 4.75 4.17; O 1.32 0.27 3.58; Si 2.08 -1.16 3.31; H 2.78 -1.56 4.56; H 3.08 -1.02 2.23; H 1.09 -2.22 2.96; O -1.12 0.10 4.64; Si -2.40 -0.94 4.59; H -3.52 -0.35 3.82; H -2.00 -2.22 3.95; H -2.83 -1.19 5.98"}]}, {"whole_spin": "triplet", "tries": 224, "path": "The lowest found. A lower one may exist.", "stages": [{"saddle_between": "the reactants' complex and the product, by descents in DFT", "imaginary_mode_cm-1": "716i", "enthalpy_over_the_free_reactants_at_298_K_kJ_mol": {"ωB97M-V": 71.9, "PW6B95-D3(BJ)": 61.8, "PBE0-D3(BJ)": 64.2, "r²SCAN-D4": 46.4, "range": "25.5 kJ/mol, 42% of their mean size", "signs": "agree"}, "of_which_zero_point_kJ_mol": -0.9, "entropy_at_298_K_J_mol_K": -211.7, "parting": ["H–O 1.61 Å, order 0.11"], "forming": ["Mo–H 1.69 Å, order 0.69", "Mo–O 2.85 Å, order 0.17"], "charge_on_the_first_reactants_atoms_e": 0.57, "spin_on_them": 1.87, "structure_Å": "Mo 0.00 0.00 0.00; C -0.07 2.12 -0.93; H -0.25 2.27 -1.99; C -1.07 2.03 0.09; H -2.15 2.11 -0.07; C -0.42 1.82 1.33; H -0.91 1.71 2.30; C 0.99 1.77 1.10; H 1.77 1.67 1.84; C 1.20 1.96 -0.30; H 2.16 1.98 -0.80; C -1.82 -1.31 -0.52; H -2.80 -0.87 -0.70; C -1.31 -1.73 0.74; H -1.84 -1.67 1.70; C 0.01 -2.23 0.54; H 0.67 -2.66 1.30; C 0.30 -2.13 -0.85; H 1.25 -2.40 -1.30; C -0.82 -1.56 -1.50; H -0.90 -1.34 -2.57; O 2.67 -0.93 0.33; H 1.28 -0.46 1.00; Si 3.96 -0.10 -0.01; O 3.97 0.39 -1.60; Si 3.14 -0.30 -2.82; H 1.69 0.07 -2.76; H 3.68 0.19 -4.11; H 3.22 -1.79 -2.79; O 4.16 1.29 0.85; Si 5.48 1.88 1.62; H 6.61 2.09 0.68; H 5.92 0.98 2.72; H 5.10 3.20 2.20; O 5.35 -0.97 0.23; Si 5.44 -2.53 0.71; H 4.76 -3.44 -0.26; H 4.84 -2.73 2.06; H 6.88 -2.90 0.77"}], "lowest_complexes_found": [{"what": "the reactants' complex", "enthalpy_over_the_free_reactants_at_298_K_kJ_mol": {"ωB97M-V": -42.8, "PW6B95-D3(BJ)": -45.4, "PBE0-D3(BJ)": -45.7, "r²SCAN-D4": -43.5, "range": "2.9 kJ/mol, 7% of their mean size", "signs": "agree"}, "entropy_at_298_K_J_mol_K": -187.8, "parting": ["H–O 0.97 Å, order 0.87"], "forming": ["Mo–H 2.66 Å, order 0.06", "Mo–O 3.59 Å, order 0.00"], "charge_on_the_first_reactants_atoms_e": 0.1, "spin_on_them": 1.95}]}], "rates": {"whole_spin": "singlet", "°C": [100, 200, 300, 400], "log10_rate_constant_cm3_per_molecule_and_s": {"ωB97M-V": [-21.1, -20.4, -19.9, -19.5], "PW6B95-D3(BJ)": [-18.6, -18.4, -18.2, -18.0], "PBE0-D3(BJ)": [-20.1, -19.6, -19.2, -18.9], "r²SCAN-D4": [-18.7, -18.4, -18.2, -18.1], "range": [2.5, 2.0, 1.7, 1.5]}, "ωB97M-V_log10_chance_per_collision": [-11.5, -10.8, -10.3, -9.9], "ωB97M-V_limited_at_300_°C_by": "a saddle", "ωB97M-V_tunnelling_factor_at_the_highest_saddle": [2.8, 1.9, 1.5, 1.4]}, "doubts": ["Some of these results are doubtful; see the notes after them."], "notes_on_the_results": {"doubts": ["The rate is the singlet path's, which the reactants in their lowest spins can reach only by a change of spin. That crossing wasn't calculated, and can make it far slower.", "The triplet path, which the reactants enter with no crossing, gives a log10 rate constant of -23.6 at 300 °C in ωB97M-V, which is what would remain if they never crossed on the way in."]}, "run_times": ["search over shapes, conformers and spins, with the learned potential OrbMol-v2, 2 runs (18 to 21 atoms): 70 to 271 s each on 4 vCPUs (AMD EPYC).", "ωB97X-D3(BJ) relaxations and vibrations, and single points in four functionals, in PySCF (21 atoms): 5,452 s on 8 vCPUs (AMD EPYC).", "ωB97X-D3(BJ) relaxations and vibrations, and single points in four functionals, in PySCF (18 atoms): 841 s on 16 vCPUs (AMD EPYC).", "search over shapes, conformers and spins, with the learned potential OrbMol-v2 (39 atoms): 328 s on 16 vCPUs (Intel Xeon).", "ωB97X-D3(BJ) relaxations and vibrations, and single points in four functionals, in PySCF (39 atoms): 16,849 s on 32 vCPUs (AMD EPYC).", "search for a reaction's path, with the learned potential OrbMol-v2, 4 runs (39 atoms): 2,647 to 3,910 s each on 16 vCPUs (AMD EPYC).", "ωB97X-D3(BJ) saddle search and vibrations, and single points in four functionals, in PySCF, 2 runs (39 atoms): 8,609 to 52,853 s each on 32 vCPUs (AMD EPYC).", "ωB97X-D3(BJ) relaxation of a complex, its vibrations, and single points in four functionals, in PySCF (39 atoms): 22,591 s on 32 vCPUs (Intel Xeon)."]}